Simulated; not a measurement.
{"series": "Selective deposition: HfCp(NMe₂)₃ [(cyclopentadienyl)tris(dimethylamido)hafnium] on a layer of Hacac [acetylacetone (enol)] on each surface", "what_changes": "the surface", "about": "These values are gathered from the members' own records, and the series may have further members that aren't given here. A pair of members is compared in the methods that have both. The methods disagree on it if two put it in opposite orders, each by more than any stated margin, and it's otherwise too close to tell if one is within that margin. Signs are counted likewise. A percentage is null where the mean size is within the margin. Agreement between methods doesn't show that they're right.", "quantities": [{"quantity": "the whole precursor's adsorption energy on the full layer, in eV", "methods_and_checks": ["Plane-wave PAW DFT on slabs in the DFT code. Learned potentials proposed the structures, r²SCAN+rVV10 converged them, and any other method is a single point on those. Energies have no zero-point terms. Each member has the fastest of its searched reactions, by transition-state theory at 250 °C and 10 Pa, so the sort can change along the series. A product can fall back until its by-product leaves, or until a further step uses it up, which is assumed to take a second. An H atom that splits off an arriving molecule on a metal is assumed not to return. The layer is one packing in a small periodic cell, on an ideal slab, and a missing molecule repeats in every cell. A real layer has a range of gaps, and boundaries and dirt, and can spread aside to make room. A co-reactant can also change it, as by hydrolysing a silane's remaining ligands. So these numbers don't say whether a real film grows. No barrier in a layer has been checked against a measurement. Forty cases on layers were searched again, from another seed and with twice the effort. In r²SCAN+rVV10, 76 bound states moved by 0.06 eV on average (5% of the binding), and three were lower by 0.2 to 0.9 eV. 126 reactions' tops moved by 0.15 eV (13% of their mean distance from the gas's level): 12 were lower by 0.2 to 1.3 eV, and 14 higher by 0.2 to 1.0. So the fastest rate at 250 °C moved over a hundredfold on 17 of 75 faces. Both searches share their potentials and their rules for sites, and can miss the same path. These are calculated steps on ideal slabs, and no forecast of whether or where a film grows, even where the methods agree. A rule that we built on such steps called 22 of 50 published cases of selective deposition rightly (44%), where always saying “no selectivity” gets 25."], "members": [{"member": "amorphous HfO₂ with 6.7 OH per nm²", "r²SCAN+rVV10": -0.73, "rev-vdW-DF2": -0.61, "optB88-vdW": -0.99, "HSE06-D3(BJ)": -0.78, "ωB97M-V": -0.88}, {"member": "bare Cu(111)", "r²SCAN+rVV10": -0.71, "rev-vdW-DF2": -0.62, "optB88-vdW": -1.02}, {"member": "bare Ru(0001)", "r²SCAN+rVV10": -1.03, "rev-vdW-DF2": -0.87, "optB88-vdW": -1.21}, {"member": "bare W(110)", "r²SCAN+rVV10": -0.81, "rev-vdW-DF2": -0.69, "optB88-vdW": -0.97}]}, {"quantity": "the energy of the fastest reaction's top on the full layer, from the reactants, in eV"}, {"quantity": "the whole precursor's adsorption energy on the layer with one molecule missing, in eV", "methods_and_checks": ["Plane-wave PAW DFT on slabs in the DFT code. Learned potentials proposed the structures, r²SCAN+rVV10 converged them, and any other method is a single point on those. Energies have no zero-point terms. Each member has the fastest of its searched reactions, by transition-state theory at 250 °C and 10 Pa, so the sort can change along the series. A product can fall back until its by-product leaves, or until a further step uses it up, which is assumed to take a second. An H atom that splits off an arriving molecule on a metal is assumed not to return. The layer is one packing in a small periodic cell, on an ideal slab, and a missing molecule repeats in every cell. A real layer has a range of gaps, and boundaries and dirt, and can spread aside to make room. A co-reactant can also change it, as by hydrolysing a silane's remaining ligands. So these numbers don't say whether a real film grows. No barrier in a layer has been checked against a measurement. Forty cases on layers were searched again, from another seed and with twice the effort. In r²SCAN+rVV10, 76 bound states moved by 0.06 eV on average (5% of the binding), and three were lower by 0.2 to 0.9 eV. 126 reactions' tops moved by 0.15 eV (13% of their mean distance from the gas's level): 12 were lower by 0.2 to 1.3 eV, and 14 higher by 0.2 to 1.0. So the fastest rate at 250 °C moved over a hundredfold on 17 of 75 faces. Both searches share their potentials and their rules for sites, and can miss the same path. These are calculated steps on ideal slabs, and no forecast of whether or where a film grows, even where the methods agree. A rule that we built on such steps called 22 of 50 published cases of selective deposition rightly (44%), where always saying “no selectivity” gets 25."], "members": [{"member": "amorphous HfO₂ with 6.7 OH per nm²", "r²SCAN+rVV10": -0.74, "rev-vdW-DF2": -0.64, "optB88-vdW": -0.97, "HSE06-D3(BJ)": -0.8, "ωB97M-V": -0.83}, {"member": "bare Cu(111)", "r²SCAN+rVV10": -1.14, "rev-vdW-DF2": -0.93, "optB88-vdW": -1.31}, {"member": "bare Ru(0001)", "r²SCAN+rVV10": -1.21, "rev-vdW-DF2": -0.94, "optB88-vdW": -1.25}, {"member": "bare W(110)", "r²SCAN+rVV10": -2.21, "rev-vdW-DF2": -1.84, "optB88-vdW": -1.87}]}, {"quantity": "the energy of the fastest reaction's top on the layer with one molecule missing, from the reactants, in eV"}]}